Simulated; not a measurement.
{"formula": "Au2F", "space_group": "C2", "property": "orbital make-up of the electronic states", "method": {"name": "r²SCAN, with Löwdin's projections of the states", "program": "our DFT code", "known_error": "In our tests on 61 crystals, our DFT code and VASP agreed within 0.05 eV on a centre and 1 point on a share nine times in ten, but another choice of orbitals often changes a share by 10 to 60% of itself, and typically moves a centre by 0.1 eV, or by 0.3 for an early metal's d and 0.7 for a metal's p."}, "notes": ["Our DFT code projects the states on free atoms' orbitals, made orthogonal by Löwdin's method, and our own script averages over energy, so counts and shares are approximate.", "A shell's centre is the mean energy of the middle 80% of its filled states, over all its element's atoms, and its marks are the means around their 10% and 90% points. Its count includes its share of the bonds, so a formally empty shell has one too.", "What a shell has below the lowest energy that is counted, as in the 2s bands of N, O and F, is left out, so its count can be short.", "Energies are from the Fermi level, and states are counted down to −12 eV. A shell may have gaps between its marks, so its centre is a mean and needn't be a level. Weight in a distant band can pull a mark far out, and the centre too.", "Densities of states are of both spins, and are converged to about 5%, except beside narrow peaks and in dips. Those at the Fermi level are averaged over about 0.1 eV, so beside a steep edge they take in its tail.", "The rest of the states lies in shells that aren't named, such as most elements' outer s, or in no orbital, as between the atoms. Most metals' empty p shells aren't projected on, so their neighbours' counts and shares take in part of that weight.", "These states are calculated without spin–orbit coupling, which would split Au 5d."], "structure": {"cell": {"a": 5.04, "b": 2.868, "c": 6.902, "beta": 109.41}, "sites": [["Au", "4c", 0.0002, 0, 0.6881], ["F", "2a", 0, 0.0398, 0]], "relaxed_in": "r²SCAN", "starting_structure": "a guess, made by putting other elements into another crystal's structure, and relaxing or resizing it with learned potentials"}, "values": {"filled_shells": {"Au 5d": {"electrons_per_atom": 9.6, "centre_eV": -3.41, "lower_mark_eV": -5.6, "upper_mark_eV": -1.5}, "F 2p": {"electrons_per_atom": 5.7, "centre_eV": -3.67, "lower_mark_eV": -6.4, "upper_mark_eV": -1.6}}, "states_at_the_fermi_level_per_eV_per_atom": 0.26, "mean_states_per_eV_per_atom_in_ranges_from_the_fermi_level": {"−1.5 to 0 eV": 0.53, "−0.3 to 0 eV": 0.35, "0 to 0.3 eV": 0.18, "0 to 1.5 eV": 0.14}, "shares_at_the_fermi_level_percent": {"Au 5d": 61, "F 2p": 15, "the rest": 24}, "states_at_the_fermi_level_per_eV_per_atom_of_its_element": {"Au 5d": 0.24, "F 2p": 0.12}}, "ground_state": {"method": "r²SCAN", "program": "our DFT code", "energy_above_hull_meV_per_atom": 34, "magnetic_order": "none"}, "notes_on_the_results": {"notes": ["Within 1.5 eV of the Fermi level the density of states, per eV and atom and averaged over about 0.1 eV, is highest (1.70) at the lower end of that range. Within 1.5 eV of the Fermi level it is lowest (0.095) at +0.40 eV.", "The remaining notes are on the crystal's structure and ground state.", "The crystal's relaxation began in space group P1 with 3 atoms in the primitive cell, and ended within 0.03 Å of the higher symmetry of space group C2."]}, "run_times": {"this_property": ["Our DFT code, r²SCAN single point with density of states (3 atoms, 1,176 k-points, 7,020-point k-mesh for the density of states): 42 s on 16 vCPUs (AMD EPYC)."]}}